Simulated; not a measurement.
{"formula": "Ba3MnNpS6", "space_group": "R-3c", "property": "effective masses", "method": {"name": "r²SCAN+rVV10 without spin–orbit coupling or phonons, as the bare bands' conductivity masses, averaged over each edge's carriers at 300 K", "program": "The DFT code and BoltzTraP2 26.3.1", "known_error": "We have no test on magnets or on bands as narrow as its electrons', whose masses depend strongly on the functional, and whose real carriers often hop as small polarons."}, "notes": ["A carrier's mass is the harmonic mean over directions.", "The distance to the next band is the least at one k-point, among the states within 0.1 eV of the edge.", "The masses are averaged over magnetic domains.", "The moments are held in their order, which a real crystal may have lost at 300 K. Another order, even of nearly the same energy, can halve or double a heavy mass.", "Values are capped at 50 mₑ. A heavier mass is only rough, and the interpolation's noise can make it far too light.", "In reality an actinide's 5f bands are much changed by spin–orbit coupling and by correlation, which are left out, so the figures for any edge that is made of them are only a rough guide.", "The remaining notes are on the crystal's structure and ground state.", "A partly filled 5f shell has several states in r²SCAN, and a calculation can end in one that is up to 0.1 eV per atom above the lowest, with another gap and another ranking of the magnetic orders.", "The ground state's moments on neptunium are the spins alone, without the orbital moments that spin–orbit coupling brings. The real moments on neptunium, and their order, may be quite different, or they may vanish.", "r²SCAN puts the filled 5f levels of neptunium too high and the empty ones too low, so the real gap may be much wider than r²SCAN's.", "r²SCAN+rVV10 can choose the wrong magnetic order, or give one to a crystal that really has none."], "caution": "Some of these results are doubtful; see the notes after them.", "values": {"electron_mass_mₑ": 28, "electron_masses_by_direction_mₑ": {"in the ab plane": "over 50", "along c": 11}, "electron_density_of_states_mass_mₑ": 12, "effective_density_of_conduction_states_at_300_K_per_cm3": 1e+21, "distance_to_the_next_conduction_band_of_its_spin_eV": 0.0, "hole_mass_mₑ": 2.8, "hole_masses_by_direction_mₑ": {"in the ab plane": 3.0, "along c": 2.4}, "hole_density_of_states_mass_mₑ": 5.0, "effective_density_of_valence_states_at_300_K_per_cm3": 2.8e+20, "distance_to_the_next_valence_band_of_its_spin_eV": 0.0}, "structure": {"cell": {"a": 12.047, "c": 13.569}, "sites": [["Ba", "18e", 0.3811, 0, 0.25], ["Mn", "6b", 0, 0, 0], ["Np", "6a", 0, 0, 0.25], ["S", "36f", 0.0283, 0.1816, 0.3823]], "relaxed_in": "r²SCAN+rVV10", "starting_structure": "a guess, made by putting other elements into another crystal's structure, and relaxing or resizing it with learned potentials"}, "ground_state": {"method": "r²SCAN+rVV10", "program": "dft", "energy_above_hull_meV_per_atom": 0, "magnetic_order": "antiferromagnetic"}, "notes_on_the_results": {"notes": ["Electrons: 100 mₑ in the ab plane and 11.2 along c, with a harmonic mean of 27.6. Their density-of-states mass, with all bands and valleys, is 11.8 mₑ. At the edge's own wavevector, the next band of its spin lies 0.05 eV higher. Among the states within 0.1 eV of the edge, that vertical distance falls to zero.", "The gap of these bands, 0.50 eV, is well under HSE06's, 1.67, so their edges may be other states than the real ones, or have other shapes.", "The real crystal may be a metal, without these band edges.", "The magnetic cell is twice as large as the crystal's primitive cell. That folds the bands, so the next band can be the same one, brought from another wavevector.", "The remaining notes are on the crystal's structure and ground state.", "The ground state's band edges weren't searched for again with spin–orbit coupling, so its gap with that may be too wide."]}, "run_times": {"this_property": ["r²SCAN+rVV10 single point with band energies, 8 runs (44 atoms, 54 k-points, spin-polarised): from 9.2 min (bands at 20 k-points) to 18 min (bands at 160 k-points) on 16 vCPUs (Intel Xeon), summing to 1.9 h.", "BoltzTraP2, band interpolation and Boltzmann transport (44 atoms, 20 bands, 398 irreducible k-points): 5 s on 4 vCPUs (AMD EPYC).", "Together these used 31 vCPU-hours."]}}